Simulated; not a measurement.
{"title": "Ordered monolayers of R–SH (R = octyl) on bare rutile SnO₂(110)", "method": "Plane-wave PAW DFT in VASP 6.6.1, at 0 K with no vibrations. rev-vdW-DF2 relaxed the structures, and r²SCAN+rVV10, optB88-vdW and BEEF-vdW are single points on those. The three vdW-DFs use VASP's recommended PAW datasets at 500 eV, and r²SCAN+rVV10 harder ones at 600 eV. The single points have real-space projectors, a dipole correction and on a metal a finer mesh of k-points than the relaxations. Smearing is Gaussian, of 0.15 eV on a metal and otherwise 0.03, and energies are extrapolated to none. At each density, rigid molecules with extended chains were packed from random starts, the learned potential PET-MAD-S with D3 relaxed and varied the best of those, and DFT relaxed the lowest few. The free molecule is the lowest of up to four conformers, with its chain extended. A second search on the potential began from the lowest arrangements of the heads and their protons that it had found with ethyl tails.", "known_errors": "This kind of calculation missed our marks against measured monolayers, each of which was compared at its measured density, or else at the one with the lowest energy per molecule. For 33 layers the change of work function was off by 0.5 to 0.6 eV (69 to 87%, by the functional), mostly too negative, which is about as poor as guessing one value. Only 8 of those were measured from a clean face, and there rev-vdW-DF2 was off by 0.4 eV (56%). The tilts of 22 were off by 23° (109%), mostly too large. The thicknesses of 13 were off by 18%, and the densities of 18 by 19%, both mostly too small. The energies are unchecked. A second, harder search of 55 random layers found a packing over 0.1 eV lower for 3 of them, by up to 0.3 eV (16%). It moved their changes of work function, which depend strongly on the packing, by about 0.14 eV (12%) on average, and by up to 1.6 eV. Finer k-points moved 16 layers' energies by at most 0.02 eV (0.3% on average). The layer is a perfect crystal with at most three molecules in its cell, on a flat face. So small a cell can space the heads unevenly, which overstates a layer's crowding. A real layer has disordered chains, domains and pinholes, and may rebuild the face, as thiolates do on Cu, Ag and Au by binding adatoms. The search started from the stated form of the head, with acidic protons free to move, so another form may be lower. No barrier to forming the layer, or to its falling apart, was calculated. The energies leave out the entropy that a gas loses on binding, and any solvent, so they don't by themselves say which density forms. ", "face": {"name": "bare rutile SnO₂(110)", "made": "The slab was cut from the bulk crystal, with 4 trilayers, of which the lowest 2 are held. Its back is bare and relaxed. It keeps the lattice constants of r²SCAN+rVV10, and was relaxed again in each layer's own cell.", "caveat": "Binding on this face changes with the number of layers. On the bare slab, split water is bound about 0.1 eV (6%) more weakly than with five or six."}, "molecule": {"formula": "C₈H₁₈S", "smiles": "SCCCCCCCC", "R": "octyl"}, "equation": "R–SH → RS* + H*", "notation": "* marks what is on the face, and a negative energy is downhill from the clean face and the gas. The H* is on one of the face's anions. A tilt is from the face's normal, and the thickness runs from the clean face's highest atom to each molecule's highest, both other than H, and is averaged over the cell's molecules. The change of work function is that of the vacuum level over the face, against that under the slab. It leaves out band bending.", "layers": [{"molecules_per_nm²": 4.66, "area_per_molecule_Å²": 21.5, "molecules_in_the_cell": 2, "k_points": "3×3", "energy_of_the_equation_per_molecule_eV": {"rev-vdW-DF2": -1.84, "r²SCAN+rVV10": -1.99, "optB88-vdW": -2.14, "BEEF-vdW": -1.33}, "energy_per_area_in_rev-vdW-DF2_eV_per_nm²": -8.6, "change_of_work_function_eV": {"rev-vdW-DF2": -2.65, "r²SCAN+rVV10": -2.31, "optB88-vdW": -2.63, "BEEF-vdW": -2.48}, "tilt_of_each_tail_degrees": [32, 27], "thickness_Å": 10.0, "gauche_bonds_within_the_cell's_tails": 0, "each_molecule's_bonds_to_the_face_Å": ["S–Sn 2.56", "S–Sn 2.56"], "packings_relaxed_with_the_potential": 463, "DFT's_other_packings_above_it_eV_per_molecule": [0.02, 0.09], "doubts": ["Some of these results are doubtful; see the notes after them."], "notes_on_the_results": {"doubts": ["The layer closes the slab's gap, so electrons pass between the molecules and the slab. These functionals' gaps are too small, so the change of work function may be far off: for a thiol on SnO₂ that transfer made about 1 eV (40%) of it."]}}, {"molecules_per_nm²": 3.11, "area_per_molecule_Å²": 32.2, "molecules_in_the_cell": 2, "k_points": "2×3", "energy_of_the_equation_per_molecule_eV": {"rev-vdW-DF2": -2.4, "r²SCAN+rVV10": -2.64, "optB88-vdW": -2.71, "BEEF-vdW": -1.9}, "energy_per_area_in_rev-vdW-DF2_eV_per_nm²": -7.5, "change_of_work_function_eV": {"rev-vdW-DF2": -1.4, "r²SCAN+rVV10": -1.39, "optB88-vdW": -1.4, "BEEF-vdW": -1.33}, "tilt_of_each_tail_degrees": [58, 55], "thickness_Å": 6.7, "gauche_bonds_within_the_cell's_tails": 0, "each_molecule's_bonds_to_the_face_Å": ["S–Sn 2.51", "S–Sn 2.51"], "packings_relaxed_with_the_potential": 462, "DFT's_other_packings_above_it_eV_per_molecule": [0.08, 0.15]}, {"molecules_per_nm²": 2.33, "area_per_molecule_Å²": 42.9, "molecules_in_the_cell": 1, "k_points": "3×3", "energy_of_the_equation_per_molecule_eV": {"rev-vdW-DF2": -2.54, "r²SCAN+rVV10": -2.81, "optB88-vdW": -2.84, "BEEF-vdW": -2.06}, "energy_per_area_in_rev-vdW-DF2_eV_per_nm²": -5.9, "change_of_work_function_eV": {"rev-vdW-DF2": -1.37, "r²SCAN+rVV10": -1.34, "optB88-vdW": -1.36, "BEEF-vdW": -1.29}, "tilt_of_each_tail_degrees": [64], "thickness_Å": 5.5, "gauche_bonds_within_the_cell's_tails": 0, "each_molecule's_bonds_to_the_face_Å": ["S–Sn 2.48"], "packings_relaxed_with_the_potential": 209, "DFT's_other_packings_above_it_eV_per_molecule": [0.0, 0.02]}], "between_the_densities": {"molecules_per_nm²_with_the_lowest_energy_per_molecule": {"rev-vdW-DF2": 2.33, "r²SCAN+rVV10": 2.33, "optB88-vdW": 2.33, "BEEF-vdW": 2.33}, "one_density_is_within_0.05_eV_of_the_lowest_in_every_method": true, "energy_of_each_added_molecule_eV": {"from 2.33 to 3.11 per nm²": {"rev-vdW-DF2": -2.0, "r²SCAN+rVV10": -2.1, "optB88-vdW": -2.3, "BEEF-vdW": -1.4}, "from 3.11 to 4.66 per nm²": {"rev-vdW-DF2": -0.7, "r²SCAN+rVV10": -0.7, "optB88-vdW": -1.0, "BEEF-vdW": -0.2}}, "note": "An added molecule's energy is a small difference between two layers, which magnifies their errors several times."}, "structure_of_one_layer": {"molecules_per_nm²": 4.66, "cell_Å": [[5.242, 3.666, 0.0], [-3.845, 5.499, 0.0], [0.0, 0.0, 42.0]], "atoms_Å": ["O 0.70 4.58 1.00 held", "Sn 2.62 1.83 2.57 held", "Sn 2.01 5.50 2.16 held", "O 3.22 3.77 2.29 held", "O 0.80 7.23 2.29 held", "O 0.70 4.58 3.62 held", "O 2.62 1.83 4.56 held", "Sn 0.70 4.58 5.63 held", "Sn 1.31 0.92 5.90 held", "O 1.25 6.58 5.74 held", "O 2.76 4.42 5.75 held", "O 2.62 1.83 7.17 held", "O 0.70 4.58 7.82", "Sn 2.62 1.83 9.21", "Sn 2.01 5.49 9.16", "O 3.19 3.81 9.24", "O 0.83 7.18 9.23", "O 0.70 4.58 10.54", "O -1.20 7.31 11.28", "Sn 0.70 4.57 12.64", "Sn 1.32 0.91 12.54", "O 1.24 6.58 12.64", "O 2.79 4.40 12.61", "O 2.59 1.89 13.95", "O 3.32 6.41 1.00 held", "Sn 5.24 3.67 2.57 held", "Sn -0.61 3.67 2.16 held", "O 0.59 1.94 2.29 held", "O -1.82 5.39 2.29 held", "O 3.32 6.41 3.62 held", "O 5.24 3.67 4.56 held", "Sn 3.32 6.42 5.63 held", "Sn 3.93 2.75 5.90 held", "O -1.37 4.74 5.74 held", "O 0.14 2.59 5.75 held", "O 5.24 3.67 7.17 held", "O 3.32 6.41 7.82", "Sn 5.24 3.66 9.21", "Sn -0.61 3.66 9.16", "O 0.57 1.98 9.24", "O -1.79 5.35 9.23", "O 3.31 6.42 10.54", "O 1.40 9.16 11.28", "Sn 3.33 6.40 12.64", "Sn 3.94 2.74 12.54", "O -1.36 4.76 12.64", "O 0.15 2.55 12.61", "O 5.27 3.62 13.96", "S 0.84 4.32 15.18", "C -0.11 5.67 15.98", "C -0.41 5.48 17.46", "C -0.84 6.81 18.08", "C -1.38 6.65 19.50", "C -1.66 7.98 20.21", "C -2.18 7.80 21.64", "C -2.41 9.13 22.37", "C -2.83 8.96 23.82", "H -1.05 5.75 15.43", "H 0.47 6.60 15.82", "H 0.47 5.09 18.00", "H -1.22 4.74 17.57", "H -1.62 7.29 17.45", "H 0.02 7.51 18.09", "H -0.66 6.07 20.10", "H -2.31 6.05 19.48", "H -0.73 8.57 20.24", "H -2.39 8.57 19.62", "H -3.13 7.23 21.62", "H -1.46 7.19 22.22", "H -3.17 9.71 21.82", "H -1.47 9.72 22.32", "H -2.06 8.42 24.40", "H -3.00 9.93 24.31", "H -3.77 8.37 23.90", "S -2.08 2.94 15.18", "C -1.12 1.65 16.06", "C -0.85 1.97 17.53", "C -2.08 2.27 18.38", "C -1.72 2.70 19.81", "C -2.92 3.20 20.60", "C -2.57 3.66 22.01", "C -3.77 4.13 22.83", "C -3.40 4.61 24.23", "H -0.17 1.55 15.53", "H -1.69 0.71 15.97", "H -0.14 2.82 17.58", "H -0.31 1.10 17.95", "H -2.73 1.38 18.40", "H -2.67 3.08 17.90", "H -0.95 3.49 19.77", "H -1.26 1.84 20.34", "H -3.40 4.04 20.05", "H -3.69 2.40 20.66", "H -2.06 2.83 22.55", "H -1.83 4.48 21.96", "H -4.50 3.30 22.90", "H -4.29 4.94 22.27", "H -2.70 5.46 24.18", "H -4.29 4.93 24.79", "H -2.92 3.80 24.80", "H 5.72 2.98 14.57", "H 2.16 2.52 14.57"]}, "run_times": ["rev-vdW-DF2 relaxation of a molecule in VASP, with the learned potential PET-MAD-S choosing the steps, 2 runs (27 atoms): 268 to 273 s each on 32 vCPUs (AMD EPYC).", "single points of a molecule in VASP, in rev-vdW-DF2, optB88-vdW, BEEF-vdW (27 atoms): 271 s on 32 vCPUs (AMD EPYC).", "single points of a molecule in VASP, in r²SCAN+rVV10 (27 atoms): 659 s on 32 vCPUs (AMD EPYC).", "search over packings with the learned potential PET-MAD-S and D3, 12 runs (66 to 126 atoms): 414 to 1,723 s each on 32 vCPUs (AMD EPYC, Intel Xeon).", "rev-vdW-DF2 relaxation in VASP, with the learned potential PET-MAD-S choosing the steps, 12 runs (72 to 126 atoms): 520 to 1,468 s each on 32 vCPUs (AMD EPYC, Intel Xeon).", "rev-vdW-DF2 relaxation in VASP, with the learned potential PET-MAD-S choosing the steps, 4 runs (48 atoms): 708 to 1,179 s each on 16 vCPUs (AMD EPYC, Intel Xeon).", "single points in VASP, in rev-vdW-DF2, optB88-vdW, BEEF-vdW, 4 runs (72 to 126 atoms): 999 to 2,171 s each on 32 vCPUs (AMD EPYC, Intel Xeon).", "single points in VASP, in r²SCAN+rVV10, 6 runs (48 to 126 atoms): 1,171 to 3,492 s each on 32 vCPUs (AMD EPYC).", "single points in VASP, in rev-vdW-DF2, with spin, 3 runs (75 to 126 atoms): 387 to 845 s each on 32 vCPUs (AMD EPYC).", "single points in VASP, in rev-vdW-DF2, optB88-vdW, BEEF-vdW, 2 runs (48 atoms): 855 to 1,144 s each on 16 vCPUs (AMD EPYC, Intel Xeon).", "search over packings with the learned potential PET-MAD-S and D3, 6 runs (57 to 75 atoms): 161 to 409 s each on 16 vCPUs (AMD EPYC, Intel Xeon)."]}